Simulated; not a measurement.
{"property": "nucleation of a metal on a surface: a small cluster, flat against heaped", "metal": "Fe", "atoms": 3, "substrate": "monolayer 1T-HfS₂", "series": ["Fe clusters on monolayer 1T-HfS₂, by the number of atoms", "Clusters of 3 atoms on monolayer 1T-HfS₂, by the metal", "Clusters of 3 Fe atoms, by the substrate"], "slab": "It's one free-standing layer. Its cell has 48 atoms.", "method": "Plane-wave PAW DFT, with a dipole correction, a 2×2 k-mesh and 0.03 eV of Gaussian smearing, from which the energies are extrapolated to none. r²SCAN+rVV10 (cutoff 510 eV) chose the structures. PBEsol (420 eV) and rev-vdW-DF2 (420 eV) relaxed those again wherever they give a value, with no wider search. Each of these has its own lattice constant. In the DFT code each final energy had a search for lower electronic states with collinear spins, which doesn't try every magnetic order. There is no spin–orbit, zero-point or thermal term, and no vibrations were calculated. The free atom is in each method's lowest state, which needn't be the real atom's.", "search": "The learned potentials PET-MAD-S v1.6.0 and PET-OMat-S v1.0.0 (with D3) and a third one relaxed 390 random, grown and altered starts, and any that split or came within 4.3 Å of its periodic image was dropped. r²SCAN+rVV10 at 450 eV on a 1×1 k-mesh shifted off Γ began to relax 20 of their low structures, and went on with 9, of which 4 had the full settings. A potential also chose some of the relaxations' steps, but every structure here ends on DFT's own forces (at most 0.06 eV/Å, or 0.08 in the other relaxed methods).", "definitions": "A cluster is heaped if an atom sits on top of others, or stands over 1.2 Å above one and clearly further from the slab, so an upright one counts. Any other is called flat, and can be tilted, puckered or even three-dimensional. Either may be a saddle. One under which a bond of the slab has parted counts apart, as reacted. Reactions, alloying and defects weren't searched for. But for their difference, the energies are of the lower of flat and heaped, and a positive binding is a gain.", "known_errors": "This method missed our own marks against measurements. In r²SCAN+rVV10, dimers' binding on metals had a median error of 47% (0.09 eV; always guessing the measured median gives 34%), too strong in 6 of 14, with the right sign in 10 of 11 changes over 0.1 eV. Lone atoms' binding, nearly all on metals, had a median error of 26% (0.53 eV; always guessing the measured median gives 15%), too strong in 21 of 26, with the right sign in 48 of 62 changes over 0.1 eV. Whether the flat cluster of six is the lower gave the observed wetting in 50 of 59 pairs, and wrongly said 'wets' in 9 and 'does not wet' in 0, while guessing that metals alone are wetted gets 50. No nitride, silica or passivated face was among these. A search of twice the effort from another seed, on 25 random pairs of this sort, ended over 0.1 eV lower for 8 of 129 structures and as much higher for 1 (by at most 1.2 eV, or 11% of that one's binding against free atoms). It found 6 forms that the first hadn't, and missed 3. With a denser mesh (and a metal one layer thicker) or a wider sheet, the binding per atom of 12 clusters of four against free atoms moved by at most 0.09 eV (2%). Heaped less flat moved by at most 0.11 eV (10% of its mean size), but for one case whose new search missed the lowest heap, by 2.0 eV.", "doubts": ["Some of these results are doubtful; see the notes after them."], "energies_eV": {"binding per atom, against lone adatoms": {"r²SCAN+rVV10": -0.39, "PBEsol": -0.31, "rev-vdW-DF2": -0.28}, "binding of the last atom, against a lone adatom": {"r²SCAN+rVV10": -0.1, "PBEsol": 0.05, "rev-vdW-DF2": 0.04}, "energy per atom over the bulk metal": {"r²SCAN+rVV10": 1.66, "PBEsol": 1.29, "rev-vdW-DF2": 1.43}, "binding per atom, against free atoms": {"r²SCAN+rVV10": 3.23, "PBEsol": 4.36, "rev-vdW-DF2": 3.6}}, "agreement_on_the_sign": {"binding per atom, against lone adatoms": "all 3 methods agree"}, "changes_of_form": ["Of the heaped structures that r²SCAN+rVV10 followed, 6 became flat. So the one that is given may be barely stable, or a saddle."], "structures_in_r²SCAN+rVV10": {"surface_cell_ang": [[14.53, 0.0], [7.27, 12.59]], "flat": {"shape": "planar", "raised_atoms": 0, "distances_between_neighbours_ang": [2.38, 2.38], "each_atom's_nearest_in_the_slab_ang": ["S 2.19, S 2.21, S 2.28", "S 2.19, S 2.21, S 2.28", "S 2.29, S 2.30, Hf 2.59"], "heights_over_the_clean_slab's_highest_atom_but_H_ang": [0.58, 0.58, 1.1], "largest_move_of_a_slab_atom_but_H_ang": 0.18, "bader_charge_e": 1.28, "atoms'_Hirshfeld_moments_muB": [2.3, 2.3, 2.6], "moment_of_the_cell_muB": 6.0, "highest_filled_and_lowest_empty_level_on_the_mesh_from_the_vacuum_eV": [-4.99, -4.57], "binding_within_the_cluster_lifted_off_and_frozen_eV": 3.3, "binding_of_that_frozen_cluster_to_the_slab_eV": 6.38, "distance_to_its_periodic_image_ang": 10.8, "atoms_from_its_middle_ang": ["Fe -1.84 -0.47 -0.17", "Fe 1.84 -0.47 -0.17", "Fe 0.00 0.94 0.35"], "nearest_slab_atoms_ang": ["S 0.00 -1.57 -0.60", "S -3.71 -1.54 -0.70", "S 3.71 -1.53 -0.71", "S 1.91 1.76 -0.64", "S -1.90 1.76 -0.64", "Hf 0.00 0.55 -2.21", "Hf -3.60 0.59 -2.18", "Hf 3.60 0.59 -2.19", "Hf -1.80 -2.51 -2.20", "Hf 1.80 -2.51 -2.21"]}, "heaped": {"shape": "planar", "raised_atoms": 1, "distances_between_neighbours_ang": [2.23, 2.3, 2.34], "each_atom's_nearest_in_the_slab_ang": ["S 2.22, S 2.22, S 2.31", "S 2.29", "S 3.46"], "heights_over_the_clean_slab's_highest_atom_but_H_ang": [0.65, 2.25, 2.91], "largest_move_of_a_slab_atom_but_H_ang": 0.13, "bader_charge_e": 0.99, "atoms'_Hirshfeld_moments_muB": [2.2, 3.1, 3.5], "moment_of_the_cell_muB": 8.0, "highest_filled_and_lowest_empty_level_on_the_mesh_from_the_vacuum_eV": [-4.57, -4.12], "binding_within_the_cluster_lifted_off_and_frozen_eV": 4.29, "binding_of_that_frozen_cluster_to_the_slab_eV": 3.66, "distance_to_its_periodic_image_ang": 12.7, "atoms_from_its_middle_ang": ["Fe -0.37 0.21 -1.29", "Fe 1.10 -0.65 0.32", "Fe -0.73 0.44 0.97"], "nearest_slab_atoms_ang": ["S -0.35 2.34 -1.89", "S -2.21 -0.88 -1.89", "S 1.56 -0.90 -1.92", "Hf -2.15 1.23 -3.38", "Hf -0.37 -1.88 -3.36", "Hf 1.44 1.25 -3.37"]}}, "lone_adatom": {"binding_against_the_free_atom_eV": {"r²SCAN+rVV10": 3.61, "PBEsol": 4.67, "rev-vdW-DF2": 3.88}, "in_r²SCAN+rVV10": {"each_atom's_nearest_in_the_slab_ang": ["S 2.22, S 2.22, S 2.22"], "heights_over_the_clean_slab's_highest_atom_but_H_ang": [0.52], "largest_move_of_a_slab_atom_but_H_ang": 0.1, "bader_charge_e": 0.56, "atoms'_Hirshfeld_moments_muB": [2.5], "moment_of_the_cell_muB": 2.0, "highest_filled_and_lowest_empty_level_on_the_mesh_from_the_vacuum_eV": [-5.71, -4.84]}}, "free_atom's_unpaired_electrons": {"r²SCAN+rVV10": 4.0, "PBEsol": 4.0, "rev-vdW-DF2": 4.0, "HSE06+D3(BJ)": 4.0}, "bulk_metal_cohesive_energy_eV": {"r²SCAN+rVV10": 4.88, "PBEsol": 5.66, "rev-vdW-DF2": 5.03}, "clean_slab_in_r²SCAN+rVV10": {"band_edges_from_the_vacuum_on_a_3x3_mesh_through_Gamma_eV": [-6.71, -5.08]}, "other_runs": "Those of the lone adatom, the clean slab and the other references are in this pair's record of two atoms, and each smaller cluster's in its own.", "notes_on_the_results": {"doubts": ["With 3 Fe, a heaped structure that was about 0.7 eV lower on the rough settings didn't keep that form as it was relaxed further. So the heaped one that is left lies high, and the energies that would rest on it are left out.", "With 2 Fe a reacted structure lies lower in r²SCAN+rVV10, so the intact ones that the energies use are only metastable."]}, "run_times": ["relaxations with a learned potential, and not DFT, 4 runs (51 atoms): 1 to 13 s each on one shared H100.", "search for a cluster's structures on the learned potential PET-MAD-S v1.6.0 (51 atoms): 224 s on 8 vCPUs (AMD EPYC).", "search for a cluster's structures on the learned potential PET-OMat-S v1.0.0 (51 atoms): 337 s on 8 vCPUs (AMD EPYC).", "r²SCAN+rVV10 points of a first look at a cluster, in the DFT code, 5 runs (51 atoms): 11 to 13 s each on one H100.", "r²SCAN+rVV10 points of a first look at a cluster (first steps chosen on PET-MAD-S v1.6.0, corrected to them), in the DFT code, 9 runs (51 atoms): 18 to 21 s each on one H100.", "r²SCAN+rVV10 points of a first look at a cluster (first steps chosen on PET-OMat-S v1.0.0, corrected to them), in the DFT code, 6 runs (51 atoms): 17 to 20 s each on one H100.", "r²SCAN+rVV10 points that relax a cluster, in the DFT code, 3 runs (51 atoms): 10 to 19 s each on one H100.", "r²SCAN+rVV10 points that relax a cluster (first steps chosen on PET-MAD-S v1.6.0, corrected to them), in the DFT code, 4 runs (51 atoms): 31 to 38 s each on one H100.", "r²SCAN+rVV10 points that relax a cluster (first steps chosen on PET-OMat-S v1.0.0, corrected to them), in the DFT code, 2 runs (51 atoms): 15 to 31 s each on one H100.", "r²SCAN+rVV10 points that relax a cluster, with the search for lower states, in the DFT code, 4 runs (51 atoms): 41 to 92 s each on one H100.", "r²SCAN+rVV10 points that relax a cluster, with the search for lower states (first steps chosen on PET-OMat-S v1.0.0, corrected to them), in the DFT code (51 atoms): 107 s on one H100.", "PBEsol points that relax a cluster, with the search for lower states, in the DFT code, 2 runs (51 atoms): 24 to 29 s each on one H100.", "rev-vdW-DF2 points that relax a cluster, with the search for lower states, in the DFT code, 2 runs (51 atoms): 31 to 32 s each on one H100.", "r²SCAN+rVV10 single points of a cluster lifted off its slab, with the search for lower states, in the DFT code, 2 runs (3 atoms): 18 to 24 s each on one H100."]}